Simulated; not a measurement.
{"reaction": "TiBr4 + SiH3N(CH3)2 → Ti(N(CH3)2)Br3 + SiH3Br", "what": "Exchange of ligands in the gas: Br on Ti changes places with N(CH3)2 on the Si of SiH3N(CH3)2.", "about": "One reaction of two uncharged molecules in the gas. The first is a precursor for atomic layer or chemical vapour deposition, a fragment of one or the product of its earlier exchanges, and the other a co-reactant, etchant, by-product or radical that it may meet. Such reactions run where doses overlap, and are only analogues of those on a surface. The reaction was listed by rule, so the same pair may react faster in another way, and its molecules may never have been made. Each is taken as a monomer, though some, such as BH3 and many of Al's, dimerise. Formulas show which atoms are joined, and no multiple bonds.", "method": {"program": "PySCF 2.15.1, in Gaussian basis sets with density fitting. Elements beyond Kr have scalar-relativistic core potentials, and lighter ones no relativity.", "search": "The learned potential OrbMol-v2 searched each molecule's shapes, conformers and spins. It sought the path from random guesses with the bonds half made, and by drawing the free molecules together, and followed each saddle down on both sides. Isomers of one complex are taken to interconvert freely.", "structures": "The lowest few forms of each molecule and the lowest path's saddles were relaxed in ωB97X-D3(BJ), in def2-TZVP with def2-SVP on C and H. So were that path's intermediates, and the reactants' complex and the deepest one where the potential binds them by over 34 kJ/mol, in one whole spin. That functional also gave the harmonic vibrations (by finite differences), the dipoles, the Mayer bond orders and the Hirshfeld charges, whose free atoms are spherical, spin-restricted Hartree–Fock ones.", "energies": "Single points on those structures in def2-TZVPD, with no counterpoise correction. ωB97M-V is the main method, and each molecule has the spin that is lowest in it. Open shells are unrestricted, and so is a singlet saddle, pair's complex or molecule with a partly filled d shell, where ωB97X-D3(BJ) finds that lower. Those states were tested for stability only in that functional, from which the others start. The d⁰ molecules of Cr, Ru and Os were tested too, unless a doubt says otherwise, but are taken as open shells only where all four functionals prefer that by 8 kJ/mol or more, since exact exchange favours it. Other singlet molecules are restricted and untested. r²SCAN has no exact exchange, and usually puts barriers too low. Spin–orbit coupling is left out, but for the levels of free O, OH and halogen atoms, which are from separate first-order PBE0 runs in our DFT code.", "CCSD(T)": "On restricted Hartree–Fock orbitals with a frozen core, in def2-TZVPP, plus MP2's change on going to def2-QZVPP. It isn't extrapolated to a complete basis. Transition metals' outer s and p shells, and the d shells of Ga to Br and In to I, are correlated in these valence bases with no counterpoise correction, which overbinds their saddles and complexes (by up to 26 kJ/mol, or 39%, in a few tests in MP2).", "thermal_terms": "Ideal gases at 1 bar, of rigid rotors with unscaled harmonic vibrations, each in one conformer. The entropy of modes under about 100 cm⁻¹ is damped by Grimme's formula. All the methods share these terms.", "rates": "Transition-state theory from the free reactants over each saddle, with Eckart's tunnelling. That is in series with their meeting, as hard spheres 5 Å across, and with the products' parting, by detailed balance with such a meeting (or for a single product, with its falling apart at kT/h). They're forward rates, in the limit of high pressure, with any complex in a steady state. An error of 10 kJ/mol changes one eightfold at 300 °C. The shared entropies' error can be tenfold too, and isn't in the spread."}, "known_errors": ["Against measurements on small molecules, ωB97M-V missed three of our five marks. Its reaction enthalpies are off by 7 kJ/mol on average (8%) in 27 cases with no transition metal, which passed, and by 20 (24%) in 14 with one, which missed. Its 16 rates of abstraction are off threefold on average, which passed. Its 12 other rates are off twentyfold, and their changes between like cases by 106%, which missed. The worst are its only two of transition metals: Ti(NMe2)4 with NH3 is ten million times too slow, for no known reason, and Fe(CO)4 with H2, which changes spin, 20,000 times too fast. Its 20 activation energies are off by 7 kJ/mol (42%), which missed. In that order CCSD(T), which lacks that Ti case, is off by 6%, 16%, elevenfold, eightfold and 21%. Four more cases have no calculated rate. Nearly all the rates are of silanes and germanes, and none is of Mo, W, Ru, Rh or Ir, nor of an exchange between centres, a silylation, an addition to an oxo or a transfer of O.", "In 47 random cases with a rate, most of them small, a separate search from other random starts gave one over ten times higher in 1 (2%), by 300,000 times, and over ten times lower in 2.", "DFT refines only the potential's lowest saddle for a stage, unless that fails. "], "molecules": {"TiBr4": {"spin": "singlet", "reacting_bonds": ["Ti–Br 2.30 Å, order 1.24"], "dipole_D": 0.0, "symmetry_number": 12}, "SiH3N(CH3)2": {"spin": "singlet", "reacting_bonds": ["Si–N 1.72 Å, order 1.11"], "charges_e": ["Si +0.34"], "dipole_D": 1.06, "symmetry_number": 1}, "Ti(N(CH3)2)Br3": {"spin": "singlet", "reacting_bonds": ["Ti–N 1.81 Å, order 1.26"], "dipole_D": 4.4, "symmetry_number": 1}, "SiH3Br": {"spin": "singlet", "reacting_bonds": ["Si–Br 2.21 Å, order 1.13"], "charges_e": ["Si +0.31"], "dipole_D": 1.37, "symmetry_number": 3}}, "reaction_enthalpy_at_298_K_kJ_mol": {"ωB97M-V": -14.9, "PW6B95-D3(BJ)": -8.6, "PBE0-D3(BJ)": -12.1, "r²SCAN-D4": -7.4, "CCSD(T)": -14.8, "range": "7.5 kJ/mol, 65% of their mean size", "signs": "agree"}, "of_which_zero_point_kJ_mol": -1.1, "reaction_entropy_at_298_K_J_mol_K": 7.5, "ωB97M-V_reaction_free_energy_at_1_bar_kJ_mol": {"100 °C": -17.6, "200 °C": -18.2, "300 °C": -18.9, "400 °C": -19.5}, "paths": [{"whole_spin": "singlet", "tries": 192, "path": "The lowest found. A lower one may exist.", "stages": [{"saddle_between": "the reactants' complex and the products' complex, by descents on the potential, whose saddle is like this one", "imaginary_mode_cm-1": "112i", "enthalpy_over_the_free_reactants_at_298_K_kJ_mol": {"ωB97M-V": 39.4, "PW6B95-D3(BJ)": 34.0, "PBE0-D3(BJ)": 33.8, "r²SCAN-D4": 46.9, "range": "13.1 kJ/mol, 34% of their mean size", "signs": "agree"}, "of_which_zero_point_kJ_mol": 7.0, "entropy_at_298_K_J_mol_K": -191.9, "parting": ["Ti–Br 2.61 Å, order 0.60", "Si–N 2.04 Å, order 0.56"], "forming": ["Ti–N 2.03 Å, order 0.73", "Si–Br 2.41 Å, order 0.71"], "charge_on_the_first_reactants_atoms_e": -0.04, "structure_Å": "Ti 0.00 0.00 0.00; Br 0.53 -0.43 2.25; Br -1.51 1.72 -0.29; Br -1.84 -1.82 0.33; Br 2.04 1.07 -0.49; C 1.03 -2.27 -1.36; H 2.05 -1.88 -1.22; H 0.71 -2.79 -0.44; H 1.03 -2.99 -2.19; N 0.10 -1.16 -1.66; C 0.52 -0.48 -2.90; H 0.28 -1.12 -3.77; H -0.02 0.47 -3.01; H 1.60 -0.28 -2.89; Si -1.76 -1.90 -2.08; H -3.06 -2.63 -1.99; H -1.03 -2.83 -2.99; H -2.15 -0.59 -2.66"}], "lowest_complexes_found": [{"what": "the reactants' complex", "enthalpy_over_the_free_reactants_at_298_K_kJ_mol": {"ωB97M-V": -39.1, "PW6B95-D3(BJ)": -40.9, "PBE0-D3(BJ)": -36.8, "r²SCAN-D4": -25.5, "range": "15.4 kJ/mol, 43% of their mean size", "signs": "agree"}, "entropy_at_298_K_J_mol_K": -183.3, "parting": ["Ti–Br 2.37 Å, order 1.07", "Si–N 1.81 Å, order 0.82"], "forming": ["Ti–N 2.33 Å, order 0.37", "Si–Br 3.25 Å, order 0.06"], "charge_on_the_first_reactants_atoms_e": -0.13}]}], "rates": {"°C": [100, 200, 300, 400], "log10_rate_constant_cm3_per_molecule_and_s": {"ωB97M-V": [-22.0, -20.6, -19.7, -19.0], "PW6B95-D3(BJ)": [-21.2, -20.0, -19.2, -18.6], "PBE0-D3(BJ)": [-21.2, -20.0, -19.2, -18.5], "r²SCAN-D4": [-23.0, -21.4, -20.3, -19.6], "range": [1.8, 1.4, 1.1, 1.1]}, "ωB97M-V_log10_chance_per_collision": [-12.4, -11.1, -10.2, -9.6], "ωB97M-V_limited_at_300_°C_by": "a saddle", "ωB97M-V_tunnelling_factor_at_the_highest_saddle": [1.0, 1.0, 1.0, 1.0]}, "run_times": ["search over shapes, conformers and spins, with the learned potential OrbMol-v2, 4 runs (5 to 13 atoms): 15 to 37 s each on 4 vCPUs (AMD EPYC, Intel Xeon).", "ωB97X-D3(BJ) relaxations and vibrations, and single points in four functionals, in PySCF, 2 runs (5 to 13 atoms): 581 to 1,107 s each on 8 vCPUs (AMD EPYC).", "ωB97X-D3(BJ) relaxations and vibrations, and single points in four functionals, in PySCF, 2 runs (5 to 13 atoms): 60 to 245 s each on 4 vCPUs (AMD EPYC).", "search for a reaction's path, with the learned potential OrbMol-v2, 2 runs (18 atoms): 412 to 1,059 s each on 16 vCPUs (AMD EPYC).", "ωB97X-D3(BJ) saddle search and vibrations, and single points in four functionals, in PySCF (18 atoms): 2,437 s on 16 vCPUs (Intel Xeon).", "ωB97X-D3(BJ) relaxation of a complex, its vibrations, and single points in four functionals, in PySCF (18 atoms): 3,405 s on 16 vCPUs (Intel Xeon).", "CCSD(T) in a triple-zeta basis, and MP2 in that and a quadruple-zeta one, in PySCF (5 atoms): 996 s on 16 vCPUs (AMD EPYC).", "CCSD(T) in a triple-zeta basis, and MP2 in that and a quadruple-zeta one, in PySCF (13 atoms): 349 s on 8 vCPUs (AMD EPYC).", "CCSD(T) in a triple-zeta basis, and MP2 in that and a quadruple-zeta one, in PySCF (13 atoms): 4,636 s on 32 vCPUs (AMD EPYC).", "CCSD(T) in a triple-zeta basis, and MP2 in that and a quadruple-zeta one, in PySCF (5 atoms): 31 s on 4 vCPUs (AMD EPYC)."]}